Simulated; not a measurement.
{"formula": "Rb2PbTe3O12", "space_group": "R-3m", "property": "effective masses", "method": {"name": "r²SCAN without spin–orbit coupling or phonons, as the bare bands' conductivity masses, averaged over each edge's carriers at 300 K", "program": "The DFT code and BoltzTraP2 26.3.1"}, "notes": ["A carrier's mass is the harmonic mean over directions.", "The distance to the next band is the least at one k-point, among the states within 0.1 eV of the edge.", "Spin–orbit coupling on its heavy atoms can change the masses markedly.", "Coordinates of k are in the reciprocal axes of the conventional cell.", "The remaining notes are on the crystal's structure and ground state.", "The gap in r²SCAN is typically 20 to 30% too narrow, by our tests."], "caution": "Some of these results are doubtful; see the notes after them.", "values": {"electron_mass_mₑ": 0.36, "electron_masses_by_direction_mₑ": {"in the ab plane": 0.36, "along c": 0.35}, "electron_density_of_states_mass_mₑ": 0.35, "effective_density_of_conduction_states_at_300_K_per_cm3": 5.2e+18, "conduction_bottom_at": "Γ", "distance_to_the_next_conduction_band_eV": 3.49, "hole_mass_mₑ": 5.3, "hole_masses_by_direction_mₑ": {"in the ab plane": 8.7, "along c": 3.0}, "hole_density_of_states_mass_mₑ": 14, "effective_density_of_valence_states_at_300_K_per_cm3": 1.4e+21, "valence_top_at": "near k = (0.25, 0, 1.13)", "distance_to_the_next_valence_band_eV": 0.0}, "structure": {"cell": {"a": 7.281, "c": 17.912}, "sites": [["Rb", "6c", 0, 0, 0.3791], ["Pb", "3a", 0, 0, 0], ["Te", "9d", 0.5, 0, 0.5], ["O", "18h", 0.1313, 0.8687, 0.182], ["O", "18h", 0.1462, 0.8538, 0.9374]], "relaxed_in": "r²SCAN", "starting_structure": "a guess, made by putting other elements into another crystal's structure, and relaxing or resizing it with learned potentials"}, "ground_state": {"method": "r²SCAN", "program": "dft", "energy_above_hull_meV_per_atom": 0, "magnetic_order": "none"}, "notes_on_the_results": {"notes": ["The gap of these bands, 1.35 eV, is well under HSE06's with spin–orbit coupling, 2.35, so their edges may be other states than the real ones, or have other shapes."], "on_the_method": {"known_error": "We have no test on bands as narrow as its holes', whose masses depend strongly on the functional, and whose real carriers often hop as small polarons."}}, "run_times": {"this_property": ["r²SCAN single point with band energies, 2 runs (18 atoms, 50 k-points): 12 s (bands at 1 k-point) and 23 s (bands at 32 k-points) on 4 vCPUs (Intel Xeon).", "r²SCAN single point with band energies, 5 runs (18 atoms, 50 k-points): from 12 s (bands at 197 k-points) to 64 s (bands at 320 k-points) on 16 vCPUs (Intel Xeon), summing to 2.4 min.", "BoltzTraP2, band interpolation and Boltzmann transport (18 atoms, 6 bands, 518 irreducible k-points): 13 s on 4 vCPUs (Intel Xeon).", "Together these used 41 vCPU-minutes."]}}